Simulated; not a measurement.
{"formula": "Ta10Ga6N", "space_group": "P-31m", "property": "phonon spectrum", "method": {"name": "harmonic phonons by finite displacements in r²SCAN", "program": "The DFT code for the forces and phonopy 4.13 for the interpolation, with our own scripts for the force constants and sums", "known_error": "In our tests on crystals that r²SCAN makes metals without moments, the entropy at 298 K was typically 2% from the measured one and at worst 13% too low (13 crystals), the highest optical frequency at Γ, without any longitudinal shift, typically 4% and at worst 14% (14), and the zone's boundary wasn't tested."}, "notes": ["The force constants are from frozen waves at 6 distinct wavevectors, on a superlattice that is at least 15 Å across.", "The electrons are smeared by 0.15 eV, which weakens any anomaly that comes from the Fermi surface.", "The sums over the modes are given whether or not the crystal survives to each temperature, and leave out anharmonicity, thermal expansion and the electrons' part.", "The k-points can move a metal's low modes far: in our tests a denser mesh raised one by half in one metal, and made a large imaginary one real in another.", "An instability that the Fermi surface causes between the calculated wavevectors could be missed, as could a weak one to a uniform strain.", "The Debye temperature is that of a Debye spectrum with the same mean frequency, and can lie far from the usual one, which rests on the sound waves.", "The dispersion's lines are in the reciprocal axes of the conventional cell, and run from Γ up to the wave that doubles the primitive cell. A point with * is interpolated, which is least sure for the lowest branches, and can make a real mode imaginary.", "The values leave out spin–orbit coupling."], "structure": {"cell": {"a": 7.675, "c": 5.238}, "sites": [["Ta", "2c", "1/3", "2/3", 0], ["Ta", "2d", "1/3", "2/3", 0.5], ["Ta", "6k", 0.2348, 0, 0.249], ["Ga", "6k", 0.4025, 0, 0.7455], ["N", "1a", 0, 0, 0]], "relaxed_in": "r²SCAN", "starting_structure": "a guess, made by putting other elements into another crystal's structure, and relaxing or resizing it with learned potentials"}, "values": {"has_imaginary_modes": false, "highest_frequency_cm-1": 487, "optical_frequencies_at_gamma_cm-1": [57, 57, 94, 94, 98, 98, 105, 107, 111, 111, 117, 118, 120, 120, 130, 130, 130, 134, 142, 142, 143, 143, 148, 155, 155, 184, 185, 185, 189, 215, 215, 220, 225, 226, 234, 234, 241, 241, 262, 265, 265, 270, 282, 282, 294, 471, 484, 484], "frequencies_at_zone_boundary_cm-1": {"M": [57, 60, 69, 71, 74, 77, 81, 90, 94, 97, 105, 107, 108, 115, 116, 117, 118, 124, 132, 134, 134, 139, 143, 144, 150, 150, 153, 155, 179, 180, 185, 200, 212, 217, 218, 222, 226, 231, 235, 237, 244, 244, 264, 274, 281, 281, 286, 287, 471, 485, 486], "L": [74, 80, 83, 86, 88, 95, 95, 98, 100, 103, 109, 109, 115, 116, 119, 121, 123, 124, 131, 133, 135, 136, 141, 146, 148, 152, 176, 178, 181, 181, 196, 197, 197, 201, 203, 204, 227, 228, 237, 237, 239, 240, 274, 275, 278, 278, 279, 279, 473, 485, 487], "A": [76, 76, 78, 88, 88, 93, 93, 95, 95, 98, 98, 108, 108, 120, 124, 126, 127, 129, 129, 136, 137, 137, 146, 146, 147, 147, 161, 163, 184, 187, 195, 195, 197, 197, 209, 210, 225, 230, 238, 238, 242, 242, 274, 274, 276, 276, 281, 282, 473, 487, 487]}, "dispersion_cm-1": {"(ζ, 0, 0)": {"ζ = 0": [0, 0, 0, 57, 57, 94, 94, 97, 97, 105, 107, 111, 111, 117, 118, 120, 120, 130, 130, 130, 134, 142, 142, 143, 143, 148, 155, 155, 185, 185, 185, 189, 215, 215, 220, 225, 226, 234, 234, 241, 241, 262, 265, 265, 270, 281, 281, 294, 471, 484, 484], "ζ = 1/4*": [33, 38, 59, 62, 64, 88, 92, 97, 99, 99, 102, 105, 108, 108, 115, 120, 121, 127, 130, 131, 136, 139, 140, 146, 150, 151, 155, 158, 180, 182, 185, 196, 214, 217, 220, 221, 223, 235, 238, 238, 239, 250, 264, 273, 276, 281, 283, 292, 471, 485, 485], "ζ = 1/2": [57, 60, 69, 71, 74, 77, 81, 90, 94, 97, 105, 107, 108, 115, 116, 117, 118, 124, 132, 134, 134, 139, 143, 144, 150, 150, 153, 155, 179, 180, 185, 200, 212, 217, 218, 222, 226, 231, 235, 237, 244, 244, 264, 274, 281, 281, 286, 287, 471, 485, 486]}, "(ζ, ζ, 0)": {"ζ = 0": [0, 0, 0, 57, 57, 94, 94, 97, 97, 105, 107, 111, 111, 117, 118, 120, 120, 130, 130, 130, 134, 142, 142, 143, 143, 148, 155, 155, 185, 185, 185, 189, 215, 215, 220, 225, 226, 234, 234, 241, 241, 262, 265, 265, 270, 281, 281, 294, 471, 484, 484], "ζ = 1/3*": [57, 64, 69, 69, 76, 76, 84, 84, 89, 104, 104, 109, 109, 118, 118, 122, 126, 126, 131, 132, 137, 137, 139, 140, 140, 149, 153, 157, 179, 182, 182, 207, 207, 218, 220, 222, 222, 228, 235, 235, 245, 245, 267, 274, 274, 285, 286, 286, 471, 486, 486], "ζ = 1/2": [57, 60, 69, 71, 74, 77, 81, 90, 94, 97, 105, 107, 108, 115, 116, 117, 118, 124, 132, 134, 134, 139, 143, 144, 150, 150, 153, 155, 179, 180, 185, 200, 212, 217, 218, 222, 226, 231, 235, 237, 244, 244, 264, 274, 281, 281, 286, 287, 471, 485, 486]}, "(0, 0, ζ)": {"ζ = 0": [0, 0, 0, 57, 57, 94, 94, 97, 97, 105, 107, 111, 111, 117, 118, 120, 120, 130, 130, 130, 134, 142, 142, 143, 143, 148, 155, 155, 185, 185, 185, 189, 215, 215, 220, 225, 226, 234, 234, 241, 241, 262, 265, 265, 270, 281, 281, 294, 471, 484, 484], "ζ = 1/4": [45, 45, 71, 71, 72, 91, 91, 97, 97, 102, 108, 108, 118, 123, 123, 123, 125, 127, 127, 128, 133, 133, 140, 145, 145, 145, 155, 155, 185, 185, 185, 189, 210, 210, 214, 219, 226, 236, 236, 241, 241, 247, 268, 268, 274, 280, 280, 289, 472, 486, 486], "ζ = 1/2": [76, 76, 78, 88, 88, 93, 93, 95, 95, 98, 98, 108, 108, 120, 124, 126, 127, 129, 129, 136, 137, 137, 146, 146, 147, 147, 161, 163, 184, 187, 195, 195, 197, 197, 209, 210, 225, 230, 238, 238, 242, 242, 274, 274, 276, 276, 281, 282, 473, 487, 487]}}, "density_of_states": {"bin_width_cm-1": 25, "percent_of_modes": [0, 1, 5, 13, 14, 17, 5, 8, 8, 11, 4, 8, 0, 0, 0, 0, 0, 0, 2, 4]}, "mean_frequency_cm-1": 182, "mean_frequency_by_element_cm-1": {"Ta": 137, "Ga": 210, "N": 471}, "debye_temperature_of_the_mean_frequency_K": 350, "widest_gap_cm-1": 177, "branch_groups": [{"branches": 48, "range_cm-1": [0, 294], "kinetic_energy_percent": {"Ta": 62, "Ga": 37}}, {"branches": 1, "range_cm-1": [471, 473], "kinetic_energy_percent": {"N": 97}}, {"branches": 2, "range_cm-1": [484, 487], "kinetic_energy_percent": {"N": 98}}], "zero_point_energy_meV_per_atom": 33.9, "vibrational_free_energy_meV_per_atom": {"50 K": 34, "100 K": 30, "200 K": 12, "298 K": -17, "600 K": -147, "1000 K": -378}, "vibrational_entropy_J_per_K_mol_atoms": {"50 K": 3.0, "100 K": 10.6, "200 K": 23.4, "298 K": 32.3, "600 K": 49.0, "1000 K": 61.6}, "isochoric_heat_capacity_J_per_K_mol_atoms": {"50 K": 6.8, "100 K": 15.2, "200 K": 21.3, "298 K": 23.1, "600 K": 24.4, "1000 K": 24.8}, "isochoric_specific_heat_at_298_K_J_per_g_K": 0.175, "mean_on_site_force_constant_N_per_m": {"Ta": 233, "Ga": 197, "N": 186}, "rms_displacement_along_one_axis_at_298_K_Å": {"Ta": 0.059, "Ga": 0.065, "N": 0.067}, "rms_displacement_along_one_axis_at_0_K_Å": {"Ta": 0.028, "Ga": 0.037, "N": 0.052}, "rms_displacement_by_axis_at_298_K_Å": {"Ta": {"c": 0.062, "perpendicular to c": 0.057}, "Ga": {"c": 0.076, "perpendicular to c": 0.058}, "N": {"c": 0.071, "perpendicular to c": 0.065}}}, "ground_state": {"method": "r²SCAN", "program": "dft", "energy_above_hull_meV_per_atom": 0, "magnetic_order": "none"}, "notes_on_the_results": {"notes": ["The zone's boundary is listed only where a wave doubles the cell. The softest mode there has 82% of its kinetic energy on Ta and 18% on Ga."]}, "run_times": {"this_property": ["r²SCAN single point, 72 runs: from 27 s (17 atoms, 384 k-points) to 10 min (68 atoms, 96 k-points) on 16 vCPUs, summing to 4.9 h.", "phonopy, phonon spectrum and thermal properties from given force constants (17 atoms): 2 s on 4 vCPUs (AMD EPYC).", "phonopy, phonon density of states from given force constants (17 atoms): 2 s on 4 vCPUs (AMD EPYC).", "phonopy, phonon dispersion from given force constants (17 atoms): 2 s on 4 vCPUs (AMD EPYC).", "Together these used 78 vCPU-hours."]}}